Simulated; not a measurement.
{"title": "N dissolved in β-W, between its sites and at its vacancies", "series": ["Light impurities in β-W, at vacancies", "Light impurities in β-W, between the sites", "N in elemental metals, at vacancies", "N in elemental metals, between the sites"], "method": "Plane-wave PAW DFT in VASP 6.6.1, in a neutral periodic cell of the ideal crystal, of fixed size, with no spin–orbit coupling. The supercells have no spin, though PBEsol tested the guest's main structures for a moment. The learned potentials PET-OMat-S 1.0 and PET-MAD-S 1.6 proposed structures and shaped the optimiser's steps, and give none of the values. r²SCAN relaxed them with quicker settings: a coarse 2×2×2 k-mesh, a smearing of 0.2 eV, a cutoff of 400 eV, and softer PAW datasets, some with fewer semicore shells. Those also gave the guest's force constants, by central differences with the host held still. Its final energies are single points at 500 eV, with the recommended or harder datasets, on a 4×4×4 mesh in the coarse mesh's density (Harris's energy), extrapolated from a smearing of 0.1 eV to none. For those each structure was given any symmetry that it had within 0.1 Å, and stretched to those datasets' lattice, which was relaxed at 800 eV. r²SCAN+rVV10, PBEsol and RPBE gave single points at those structures on the coarse mesh, stretched to each one's own lattice (for r²SCAN+rVV10 only to first order, by the pressure), and take r²SCAN's correction for the mesh and its force constants. Each relaxed its own gases and elements.", "search": "Each potential relaxed the guest from starts all over the crystal and within 2.8 Å of each vacancy, and shook the lowest forms. r²SCAN screened the unlike low ones by single points, and relaxed the likeliest. A lower form can be missed, and the guest meets no other defect or guest. Twenty random cases were searched again, harder and from another seed but with the same potentials. They gave no lower interstitial, and one trap that was 0.04 eV lower. ", "definitions": "A solution energy is that of putting one guest atom in the crystal, in the lowest form found, and is positive where that costs energy. It's static unless it has the zero-point energies, of the guest and the gas alone. At a vacancy the guest may take the empty site or lie beside it, and the removed atom joins the host. A binding energy is that gained when an interstitial guest meets a vacancy that is already there. A solubility is the guests per host atom in equilibrium with 1 bar of each named gas, for an ideal gas and guests that don't meet. Above about −2 it only says how far the guest's activity must fall for the solution to be dilute, and any compound that the guest forms with the host would cap it. Values at a temperature count the guest's own harmonic vibrations and its equivalent places, but not the host's vibrations, expansion, melting or changes of phase, which can be worth a decade or two. A relaxation volume is the defect's swelling of the crystal at a fixed shape: the rise in the cell's pressure times its volume, over the bulk modulus for an even scaling of the perfect crystal. A free crystal's can differ much where the crystal is anisotropic or its atoms shift under pressure, and a small one even in sign. The strain energy is roughly what the even swelling would release, and hasn't been taken off.", "known_errors": "The main method was set against measurements of B, C, N or O in metals, few of which are the metals of chips: 4 heats of solution were off by 35% on average (0.32 eV, at worst 0.76, and 1 too high), and their changes between hosts by 29%, with the right sign in 3 of the 3 large ones; 3 heats of solution under −2 eV were off by 3% on average (0.18 eV, at worst 0.25, and 2 too high), and their changes between hosts by 15%, with the right sign in 2 of the 2 large ones; 3 solubilities were off by 1.6 decades on average (at worst 1.6, and 1 too high). That missed our marks for the heats of solution. Any other quantity here is unchecked. In tests, a still finer mesh moved solution and binding energies by up to 0.07 eV (6%) in eight cases, harder datasets at 600 eV by up to 0.04 eV (1%) in six, and a self-consistent density moved five solution energies by up to 0.03 eV (1%). Seventeen metals' vacancies were within 3% of a second program's. The fine mesh's own correction can be 0.6 eV (20 to 60%), so the other methods, which borrow it, aren't wholly independent. The cell's size wasn't tested. Relaxation volumes come from the coarse mesh, and were up to 12% off for five interstitials, and probably about 20% for copper's vacancy, though one doubtful test gave 50%.", "host": {"name": "β-W", "structure": "A15 (the β phase)", "space_group": "Pm-3n (223)", "r²SCAN lattice constants, Å": [5.061, 5.061, 5.061], "r²SCAN bulk modulus, under a uniform stretch with no relaxation, GPa": 316, "supercell": "128 sites, about 14 Å or more from their images"}, "forms": {"as an interstitial": {"solution energy, eV": {"from N₂ gas": {"static": {"r²SCAN": 0.67, "r²SCAN+rVV10": 0.54, "PBEsol": 0.27, "RPBE": 0.98}, "with zero-point energies": {"r²SCAN": 0.71, "r²SCAN+rVV10": 0.59, "PBEsol": 0.31, "RPBE": 1.02}}, "from NH₃, leaving H₂": {"static": {"r²SCAN": 1.66, "r²SCAN+rVV10": 1.54, "PBEsol": 1.5, "RPBE": 1.8}, "with zero-point energies": {"r²SCAN": 1.26, "r²SCAN+rVV10": 1.14, "PBEsol": 1.11, "RPBE": 1.41}}}, "agreement": "r²SCAN, r²SCAN+rVV10, PBEsol and RPBE put the static solution energy from N₂ gas from 0.27 to 0.98 eV, a spread of 106% of r²SCAN's value.", "log₁₀ of the solubility in this form": {"under N₂": {"100 °C": {"r²SCAN": -13.9, "r²SCAN+rVV10": -12.2, "PBEsol": -8.5, "RPBE": -18.1}, "400 °C": {"r²SCAN": -9.8, "r²SCAN+rVV10": -8.9, "PBEsol": -6.8, "RPBE": -12.2}, "800 °C": {"r²SCAN": -7.9, "r²SCAN+rVV10": -7.3, "PBEsol": -6.0, "RPBE": -9.3}}, "under NH₃ and H₂": {"100 °C": {"r²SCAN": -17.2, "r²SCAN+rVV10": -15.5, "PBEsol": -15.1, "RPBE": -19.2}, "400 °C": {"r²SCAN": -9.1, "r²SCAN+rVV10": -8.2, "PBEsol": -7.9, "RPBE": -10.2}, "800 °C": {"r²SCAN": -5.1, "r²SCAN+rVV10": -4.5, "PBEsol": -4.4, "RPBE": -5.8}}}, "r²SCAN's lowest form": {"form": "The guest lies 1.79 Å from the nearest site, which is one of W.", "guest's nearest atoms' distances, Å": {"W": [1.99, 1.99, 1.99, 2.1, 2.1]}, "guest's Bader charge, e": -1.54, "guest's Bader volume, Å³": 8.2, "quanta of the guest's vibrations, meV": [75, 83, 83], "relaxation volume, Å³": 6.8, "strain energy of the fixed cell, eV": 0.02, "atoms around the guest (x y z from it, Å)": "W 1.41 -1.41 0.00; W -1.41 0.00 -1.41; W 0.00 1.41 1.41; W 1.22 1.22 -1.22; W -1.22 -1.22 1.22; W 1.29 -1.30 -2.57; W 2.57 1.29 1.30; W -1.30 2.57 -1.29; W -1.29 -2.57 -1.30; W 1.30 -1.29 2.57; W -2.57 1.30 1.29"}}, "at a vacancy": {"site": "W has 2 kinds of site, and its lowest vacancy found is on the Wyckoff site 6c with or without the guest.", "lone vacancy's formation energy, eV": {"r²SCAN": 3.78, "r²SCAN+rVV10": 3.92, "PBEsol": 3.84, "RPBE": 3.53}, "solution energy, with the making of the vacancy, eV": {"from N₂ gas": {"static": {"r²SCAN": 3.3, "r²SCAN+rVV10": 3.25, "PBEsol": 2.97, "RPBE": 3.45}, "with zero-point energies": {"r²SCAN": 3.3, "r²SCAN+rVV10": 3.25, "PBEsol": 2.97, "RPBE": 3.45}}, "from NH₃, leaving H₂": {"static": {"r²SCAN": 4.29, "r²SCAN+rVV10": 4.25, "PBEsol": 4.2, "RPBE": 4.27}, "with zero-point energies": {"r²SCAN": 3.85, "r²SCAN+rVV10": 3.8, "PBEsol": 3.76, "RPBE": 3.84}}}, "binding energy, eV": {"static": {"r²SCAN": 1.15, "r²SCAN+rVV10": 1.22, "PBEsol": 1.14, "RPBE": 1.06}, "with zero-point energies": {"r²SCAN": 1.2, "r²SCAN+rVV10": 1.26, "PBEsol": 1.19, "RPBE": 1.1}}, "agreement": "r²SCAN, r²SCAN+rVV10, PBEsol and RPBE put the static binding energy from 1.06 to 1.22 eV, a spread of 14% of r²SCAN's value.", "log₁₀ of the vacancies per host atom that would trap half of the guests": {"100 °C": {"r²SCAN": -16.7, "r²SCAN+rVV10": -17.6, "PBEsol": -16.6, "RPBE": -15.4}, "400 °C": {"r²SCAN": -9.6, "r²SCAN+rVV10": -10.1, "PBEsol": -9.6, "RPBE": -8.9}, "800 °C": {"r²SCAN": -6.4, "r²SCAN+rVV10": -6.7, "PBEsol": -6.3, "RPBE": -5.9}}, "log₁₀ of the solubility in this form, with vacancies in equilibrium": {"under N₂": {"100 °C": {"r²SCAN": -47.8, "r²SCAN+rVV10": -47.1, "PBEsol": -43.4, "RPBE": -49.9}, "400 °C": {"r²SCAN": -28.0, "r²SCAN+rVV10": -27.6, "PBEsol": -25.6, "RPBE": -29.2}, "800 °C": {"r²SCAN": -18.7, "r²SCAN+rVV10": -18.5, "PBEsol": -17.2, "RPBE": -19.5}}, "under NH₃ and H₂": {"100 °C": {"r²SCAN": -51.1, "r²SCAN+rVV10": -50.5, "PBEsol": -49.9, "RPBE": -51.0}, "400 °C": {"r²SCAN": -27.3, "r²SCAN+rVV10": -26.9, "PBEsol": -26.6, "RPBE": -27.2}, "800 °C": {"r²SCAN": -16.0, "r²SCAN+rVV10": -15.8, "PBEsol": -15.6, "RPBE": -16.0}}}, "in r²SCAN": {"form": "The guest lies 1.34 Å from the nearest site, which is one of W. Site with no atom of its own within 0.7 Å: W (1.3 Å from the guest).", "guest's nearest atoms' distances, Å": {"W": [2.03, 2.12, 2.21, 2.26, 2.41]}, "guest's Bader charge, e": -1.4, "guest's Bader volume, Å³": 10.4, "quanta of the guest's vibrations, meV": [35, 54, 58], "relaxation volume, Å³": -4.3, "strain energy of the fixed cell, eV": 0.01, "atoms around the guest (x y z from it, Å)": "W 1.09 -0.41 1.67; W 0.96 -1.62 -0.97; W -1.44 0.87 1.44; W -1.50 -1.67 0.25; W 2.02 0.90 -0.97; W 1.04 2.20 1.59; W -2.63 0.90 -1.03; W -1.55 -1.69 -2.31; W 1.03 -2.94 1.57"}}}, "run_times": ["a perfect crystal, relaxed in r²SCAN in VASP, 3 runs (1 to 8 atoms): 75 to 435 s each on 32 vCPUs (AMD EPYC).", "a perfect crystal, relaxed in PBEsol in VASP, 2 runs (1 to 8 atoms): 55 to 154 s each on 32 vCPUs (AMD EPYC).", "a perfect crystal, relaxed in RPBE in VASP, 2 runs (1 to 8 atoms): 168 to 237 s each on 32 vCPUs (AMD EPYC, Intel Xeon).", "a perfect crystal, relaxed in r²SCAN+rVV10 in VASP, 2 runs (1 to 8 atoms): 73 to 271 s each on 32 vCPUs (AMD EPYC).", "a reference gas, relaxed in r²SCAN in VASP, with its vibrations, 3 runs (2 to 4 atoms): 197 to 542 s each on 16 vCPUs (AMD EPYC).", "a reference gas, relaxed in PBEsol in VASP, with its vibrations, 3 runs (2 to 4 atoms): 131 to 211 s each on 16 vCPUs (AMD EPYC).", "a reference gas, relaxed in RPBE in VASP, with its vibrations, 3 runs (2 to 4 atoms): 90 to 210 s each on 16 vCPUs (AMD EPYC).", "a reference gas, relaxed in r²SCAN+rVV10 in VASP, with its vibrations, 3 runs (2 to 4 atoms): 550 to 1,448 s each on 16 vCPUs (AMD EPYC).", "single points in r²SCAN and r²SCAN+rVV10 in VASP, with Bader charges by critic2, and r²SCAN's levels on the fine mesh, 5 runs (127 to 129 atoms): 5,396 to 17,167 s each on 32 vCPUs (AMD EPYC, Intel Xeon).", "a PBEsol single point in VASP, on the coarse mesh, 5 runs (127 to 129 atoms): 1,633 to 4,911 s each on 16 vCPUs (AMD EPYC, Intel Xeon).", "a RPBE single point in VASP, on the coarse mesh, 5 runs (127 to 129 atoms): 2,159 to 2,576 s each on 16 vCPUs (AMD EPYC, Intel Xeon).", "a search for forms and paths with the learned potential PET-OMat-S 1.0, which only proposes structures (129 atoms): 448 s on 8 vCPUs (AMD EPYC).", "a search for forms and paths with the learned potential PET-MAD-S 1.6, which only proposes structures (129 atoms): 1,094 s on 8 vCPUs (Intel Xeon).", "the choice of the next runs, with any further paths from the learned potential PET-OMat-S 1.0, 18 runs: 1 to 256 s each on 4 vCPUs (AMD EPYC, Intel Xeon).", "a r²SCAN single point in VASP, to screen a proposed structure, 87 runs (127 to 129 atoms): 1,496 to 5,158 s each on 16 vCPUs (AMD EPYC, Intel Xeon).", "a r²SCAN relaxation in VASP, with the guest's force constants, 3 runs (128 to 129 atoms): 8,008 to 15,833 s each on 32 vCPUs (AMD EPYC, Intel Xeon).", "a r²SCAN search for a saddle in VASP, with the guest's force constants and a descent to its ends, 2 runs (129 atoms): 6,065 to 15,652 s each on 32 vCPUs (AMD EPYC, Intel Xeon).", "a r²SCAN search for a saddle in VASP, from an elastic band, with the guest's force constants and a descent to its ends (129 atoms): 41,521 s on 32 vCPUs (Intel Xeon).", "PBEsol single points in VASP, with and without spin, 3 runs (128 to 129 atoms): 4,482 to 4,981 s each on 16 vCPUs (Intel Xeon).", "a search for single sites' forms with the learned potential PET-MAD-S 1.6, which only proposes structures (127 atoms): 372 s on 4 vCPUs (AMD EPYC).", "a search for single sites' forms with the learned potential PET-OMat-S 1.0, which only proposes structures (127 atoms): 322 s on 4 vCPUs (AMD EPYC).", "a r²SCAN relaxation in VASP, 2 runs (127 atoms): 3,703 to 4,200 s each on 32 vCPUs (AMD EPYC).", "a search for the guest's forms at a vacancy with the learned potential PET-OMat-S 1.0, which only proposes structures (128 atoms): 199 s on 8 vCPUs (AMD EPYC).", "a search for the guest's forms at a vacancy with the learned potential PET-MAD-S 1.6, which only proposes structures (128 atoms): 478 s on 8 vCPUs (AMD EPYC)."]}